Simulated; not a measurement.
{"series": "A film of a monoclinic (P2₁/c) fluorite-type crystal (001), 8 cation planes thick, at the polar bulk's lattice, between O-ended IrO₂(100) electrodes", "what_changes": "the film", "about": "These values are gathered from the members' own records, and the series may have further members that aren't given here. A pair of members is compared in the methods that have both. The methods disagree on it if two put it in opposite orders, each by more than any stated margin, and it's otherwise too close to tell if one is within that margin. Signs are counted likewise. A percentage is null where the mean size is within the margin. Agreement between methods doesn't show that they're right.", "quantities": [{"quantity": "the mean of the two faces' electron barriers, with HSE06's band edges, in eV", "methods_and_checks": ["Each is a shorted, periodic stack at 0 K, relaxed in r²SCAN+rVV10 in VASP from one domain, with interfaces that the learned potential PET-MAD proposed. The other methods are single points on that structure. The electrodes are strained onto the film, by amounts and in cells that can differ between members. An alloy is one ordered arrangement. A stack with an electrode of pure Fe, Co or Ni has collinear spin, and any other has no spin, even if it's magnetic. A barrier is the distance from the Fermi level to the film's band edge, extrapolated to its outermost cations along the straight line of the electrostatic potential at its middle's atoms, whose slope is the field. In a polar (001) fluorite that line is fitted with a tail from each face, which falls to 31% a plane, so its field is the one that the middle would have without the faces' distortions. The values with HSE06's edges are r²SCAN+rVV10's, moved by HSE06's shift of the edge in the film's bulk, so for one bulk their changes are r²SCAN+rVV10's own. These ideal interfaces miss our marks against measured ones, which are rough, oxidised and full of defects. Our 52 barriers with HSE06's edges are a mean of 0.6 eV (28%) off, counting three that we couldn't calculate as wholly wrong, and their changes between electrodes 0.47 eV (94%), with 71% of signs right. In GaN the Fermi level always came out too near the valence band, by up to 1.2 eV. In our own tests, HSE06 in the whole stack differed from its edges alone by a mean of 0.15 eV, and by up to 0.7 (25%). An electrode twice as thick moved two stacks' barriers by up to 0.07 eV (3%), and Quantum ESPRESSO matched VASP's PBEsol barriers to a mean of 0.01 eV (under 1%). Faces of nearly the same energy can have very different barriers, and the search can miss a lower one. Between HfO₂, Hf₀.₅Zr₀.₅O₂ and ZrO₂ on one electrode, beyond the usual shift between those films, 30% of the barriers differed by over 0.25 eV (14% of their mean), and the worst by 2.5 eV, which can reverse the change on switching. So such a difference may come from the face that was found, and not from the film or electrode."], "members": [{"member": "HfO₂", "note": "Its cell has 79 Å², with an electrode strained by up to 5%. The film is reconstructed at a face, which can move a barrier by several tenths of an eV. It has doubts on spin.", "HSE06's edges on r²SCAN+rVV10's line-up": 3.12}, {"member": "Hf₀.₅Zr₀.₅O₂", "note": "Its cell has 79 Å², with an electrode strained by up to 5%. The film is reconstructed at a face, which can move a barrier by several tenths of an eV. It has doubts on spin.", "HSE06's edges on r²SCAN+rVV10's line-up": 2.87}, {"member": "ZrO₂", "note": "Its cell has 80 Å², with an electrode strained by up to 4%. The film is reconstructed at a face, which can move a barrier by several tenths of an eV. It has doubts on a change in the film itself.", "HSE06's edges on r²SCAN+rVV10's line-up": 2.47}]}, {"quantity": "the mean of the two faces' electron barriers, in eV", "methods_and_checks": ["Each is a shorted, periodic stack at 0 K, relaxed in r²SCAN+rVV10 in VASP from one domain, with interfaces that the learned potential PET-MAD proposed. The other methods are single points on that structure. The electrodes are strained onto the film, by amounts and in cells that can differ between members. An alloy is one ordered arrangement. A stack with an electrode of pure Fe, Co or Ni has collinear spin, and any other has no spin, even if it's magnetic. A barrier is the distance from the Fermi level to the film's band edge, extrapolated to its outermost cations along the straight line of the electrostatic potential at its middle's atoms, whose slope is the field. In a polar (001) fluorite that line is fitted with a tail from each face, which falls to 31% a plane, so its field is the one that the middle would have without the faces' distortions. These ideal interfaces miss our marks against measured ones, which are rough, oxidised and full of defects. Our 52 barriers with HSE06's edges are a mean of 0.6 eV (28%) off, counting three that we couldn't calculate as wholly wrong, and their changes between electrodes 0.47 eV (94%), with 71% of signs right. In GaN the Fermi level always came out too near the valence band, by up to 1.2 eV. In our own tests, HSE06 in the whole stack differed from its edges alone by a mean of 0.15 eV, and by up to 0.7 (25%). An electrode twice as thick moved two stacks' barriers by up to 0.07 eV (3%), and Quantum ESPRESSO matched VASP's PBEsol barriers to a mean of 0.01 eV (under 1%). Faces of nearly the same energy can have very different barriers, and the search can miss a lower one. Between HfO₂, Hf₀.₅Zr₀.₅O₂ and ZrO₂ on one electrode, beyond the usual shift between those films, 30% of the barriers differed by over 0.25 eV (14% of their mean), and the worst by 2.5 eV, which can reverse the change on switching. So such a difference may come from the face that was found, and not from the film or electrode."], "members": [{"member": "HfO₂", "note": "Its cell has 79 Å², with an electrode strained by up to 5%. The film is reconstructed at a face, which can move a barrier by several tenths of an eV. It has doubts on spin.", "r²SCAN+rVV10": 2.72, "PBEsol": 2.25, "LDA": 2.17, "RPBE": 2.42, "TASK": 3.37}, {"member": "Hf₀.₅Zr₀.₅O₂", "note": "Its cell has 79 Å², with an electrode strained by up to 5%. The film is reconstructed at a face, which can move a barrier by several tenths of an eV. It has doubts on spin.", "r²SCAN+rVV10": 2.48, "PBEsol": 2.03, "LDA": 1.99, "RPBE": 2.16, "TASK": 3.06}, {"member": "ZrO₂", "note": "Its cell has 80 Å², with an electrode strained by up to 4%. The film is reconstructed at a face, which can move a barrier by several tenths of an eV. It has doubts on a change in the film itself.", "r²SCAN+rVV10": 2.09, "PBEsol": 1.67, "LDA": 1.63, "RPBE": 1.79, "TASK": 2.62}], "agreement": {"margin": 0.05, "all methods": {"on_each_member's_sign": {"agree": 3, "disagree": 0}, "on_each_pair's_order": {"agree": 3, "disagree": 0}}, "PBEsol against r²SCAN+rVV10": {"on_each_member's_sign": {"agree": 3, "disagree": 0}, "on_each_pair's_order": {"agree": 3, "disagree": 0}, "mean_difference": -0.447, "mean_absolute_difference_as_percent_of_the_mean_size": 18.4, "mean_absolute_difference_in_changes_between_members_as_percent_of_their_mean_size": 7.9}, "LDA against r²SCAN+rVV10": {"on_each_member's_sign": {"agree": 3, "disagree": 0}, "on_each_pair's_order": {"agree": 3, "disagree": 0}, "mean_difference": -0.5, "mean_absolute_difference_as_percent_of_the_mean_size": 20.6, "mean_absolute_difference_in_changes_between_members_as_percent_of_their_mean_size": 14.3}, "RPBE against r²SCAN+rVV10": {"on_each_member's_sign": {"agree": 3, "disagree": 0}, "on_each_pair's_order": {"agree": 3, "disagree": 0}, "mean_difference": -0.307, "mean_absolute_difference_as_percent_of_the_mean_size": 12.6, "mean_absolute_difference_in_changes_between_members_as_percent_of_their_mean_size": 3.2}, "TASK against r²SCAN+rVV10": {"on_each_member's_sign": {"agree": 3, "disagree": 0}, "on_each_pair's_order": {"agree": 3, "disagree": 0}, "mean_difference": 0.587, "mean_absolute_difference_as_percent_of_the_mean_size": 24.1, "mean_absolute_difference_in_changes_between_members_as_percent_of_their_mean_size": 19.0}}}, {"quantity": "the energy over the polar capacitor's, in meV per formula unit", "methods_and_checks": ["Each is a shorted, periodic stack at 0 K, relaxed in r²SCAN+rVV10 in VASP from one domain, with interfaces that the learned potential PET-MAD proposed. The other methods are single points on that structure. The electrodes are strained onto the film, by amounts and in cells that can differ between members. An alloy is one ordered arrangement. A stack with an electrode of pure Fe, Co or Ni has collinear spin, and any other has no spin, even if it's magnetic. These energies have no measured values to be checked against. Faces of nearly the same energy can have very different barriers, and the search can miss a lower one. Between HfO₂, Hf₀.₅Zr₀.₅O₂ and ZrO₂ on one electrode, beyond the usual shift between those films, 30% of the barriers differed by over 0.25 eV (14% of their mean), and the worst by 2.5 eV, which can reverse the change on switching. So such a difference may come from the face that was found, and not from the film or electrode."], "members": [{"member": "HfO₂", "note": "Its cell has 79 Å², with an electrode strained by up to 5%. The film is reconstructed at a face, which can move a barrier by several tenths of an eV. It has doubts on spin.", "r²SCAN+rVV10": -0.17, "PBEsol": -9.56, "LDA": 2.99, "RPBE": -38.25}, {"member": "Hf₀.₅Zr₀.₅O₂", "note": "Its cell has 79 Å², with an electrode strained by up to 5%. The film is reconstructed at a face, which can move a barrier by several tenths of an eV. It has doubts on spin.", "r²SCAN+rVV10": 10.25, "PBEsol": 0.41, "LDA": 14.43, "RPBE": -30.49}], "agreement": {"margin": 3.0, "all methods": {"on_each_member's_sign": {"agree": 0, "disagree": 1, "too_close_to_tell": 1}, "on_each_pair's_order": {"agree": 1, "disagree": 0}}, "PBEsol against r²SCAN+rVV10": {"on_each_member's_sign": {"agree": 0, "disagree": 0, "too_close_to_tell": 2}, "on_each_pair's_order": {"agree": 1, "disagree": 0}, "mean_difference": -9.62, "mean_absolute_difference_as_percent_of_the_mean_size": 184.5, "mean_absolute_difference_in_changes_between_members_as_percent_of_their_mean_size": 4.3}, "LDA against r²SCAN+rVV10": {"on_each_member's_sign": {"agree": 1, "disagree": 0, "too_close_to_tell": 1}, "on_each_pair's_order": {"agree": 1, "disagree": 0}, "mean_difference": 3.67, "mean_absolute_difference_as_percent_of_the_mean_size": 70.4, "mean_absolute_difference_in_changes_between_members_as_percent_of_their_mean_size": 9.8}, "RPBE against r²SCAN+rVV10": {"on_each_member's_sign": {"agree": 0, "disagree": 1, "too_close_to_tell": 1}, "on_each_pair's_order": {"agree": 1, "disagree": 0}, "mean_difference": -39.4, "mean_absolute_difference_as_percent_of_the_mean_size": 756.4, "mean_absolute_difference_in_changes_between_members_as_percent_of_their_mean_size": 25.5}}}]}